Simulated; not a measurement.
{"material": "P6₃/mmc Lu(10-10) on I4₁/a BaAu₂O₄(100)", "family": "metals on semiconductors and insulators", "design": {"substrate": "BaAu2O4", "film": "Lu", "fit": 1}, "method": "One abrupt interface between two stoichiometric slabs in vacuum, at 0 K, with the film strained to the substrate. Each crystal was relaxed beforehand in r²SCAN+rVV10 in VASP. The learned potential PET-MAD ranked its faces and endings, and with D3 chose the arrangement, and but for a ferromagnet set the film's thinning and inner displacements and each slab's far face, which DFT holds as they are. r²SCAN+rVV10 in our DFT code (PAW, 480 eV, dipole correction) relaxed up to 6 Å on each side of the interface, and the same atoms of each slab alone, for up to three pairs of endings. The values are those of the pair with the highest work of separation less what its two cuts cost in the potential. Band edges are those of the unstrained bulk crystals in HSE06, plus any spin–orbit shift from r²SCAN in VASP, lined up by the atoms' potentials in each slab's middle, and followed to the interface along any field there.", "check_against_measurements": {"summary": "The barriers were compared with published measurements on 249 pairs, whatever face was measured and with a pair's two barriers related by its measured gap, and were 0.45 eV off for electrons and 0.53 for holes (root mean square), with the largest misses on wide gaps. Their differences between two substrates under one metal beat predicting none, though for electrons only narrowly without the gaps of over 5 eV, but those between two metals on one substrate didn't: they were 0.44 eV off against 0.38, though 70% of those measured at 0.2 eV or more had the right sign. The works were compared with those of 62 pairs, mostly from liquid drops on ceramics or glass and then raised by 28% (the median by which the solid metals' calculated surface energies exceed their liquids' measured surface tensions), and were 0.76 J/m² too high on average, most of all on nitrides, SiC and diamond, and their differences were worse than predicting none (1.04 against 0.54 J/m²). The dipole is unchecked. Where two metals' barriers were calculated to differ by 0.65 eV or more, the measured difference was typically a third of that, so a ranking of metals is the calculation's, and may not hold in real contacts. The 25 electron barriers that were calculated at 0.6 eV or less, with 1.5 eV or more for holes, were 0.5 eV too low on average. About a fifth of the library was added after this comparison: most of its magnets, ordered alloys and semimetals, every crystal of over 24 atoms, and those with Pr, Nd or a noble gas. Eleven electron barriers with those metals, seven of them Cr's, were then 0.77 eV off, or 0.43 without Cr on BN, which was 2.2 eV too low. Three more were stopped unfinished.", "properties": {"electron barrier": {"bar": "missed, with an error in a change of substrate of 0.63 eV, against a bar of 0.40 and 1.31 for predicting no change", "least_change_taken_as_resolved": "0.65 eV"}, "hole barrier": {"bar": "missed, with an error in a change of substrate of 0.80 eV, against a bar of 0.40 and 1.71 for predicting no change", "least_change_taken_as_resolved": "0.8 eV"}}, "failed": {"a barrier's change between two metals on one substrate": "an error of 0.44 eV, against a bar of 0.40 and 0.38 for predicting no change", "work of separation": "an error in a change of 1.04 J/m², against a bar of 0.45 and 0.54 for predicting no change"}}, "warnings": ["The 4f electrons of Lu are held in the core, as for a trivalent atom.", "Nothing tests whether the two crystals would react, or whether this interface could be grown. Other faces, endings or oxygen contents can give very different values."], "caution": "Some of these results are doubtful; see the notes after them.", "substrate": {"formula": "BaAu2O4", "space_group": "I4_1/a", "lattice_lengths_A": [6.426, 6.426, 10.284], "face": "(100)", "cells_in_the_ending": 1, "outer_planes_before_relaxing": "O, AuO₂ at 0.7 Å, O at 1.3 Å, Ba₂Au₂ at 2.3 Å", "hse06_gap_eV": 3.01, "spin_orbit_coupling_included": true, "bare_ionisation_energy_eV": 7.32, "bare_electron_affinity_eV": 4.32}, "film": {"formula": "Lu", "space_group": "P6_3/mmc", "lattice_lengths_A": [3.5, 3.5, 5.46], "face": "(10-10)", "cells_in_the_ending": 1, "outer_planes_before_relaxing": "Lu, Lu at 1.0 Å", "bare_work_function_eV": 3.66}, "fit": "7 cells of Lu(10-10) on 2 of BaAu₂O₄(100), with [1-21-3] along [010], in 132.2 Å² and 224 atoms; the film is strained by +0.1% and −1.3% in the plane and +0.5% along its normal", "values": {"electron_barrier_eV": 1.04, "hole_barrier_eV": 1.96, "work_of_separation_J_per_m2": 7.75, "shortest_distance_across_A": 2.04, "interface_dipole_eV": -1.7}, "standard_errors": {"electron_barrier_eV": 0.08, "hole_barrier_eV": 0.08}, "definitions": {"electron_barrier_eV": "The substrate's conduction edge less the Fermi level.", "hole_barrier_eV": "The Fermi level less the substrate's valence edge.", "work_of_separation_J_per_m2": "The energy to part the interface into two relaxed slabs, with the film still strained.", "shortest_distance_across_A": "The shortest distance between an atom of the substrate and one of the film.", "interface_dipole_eV": "How far joining raises the film's levels against the substrate's, from where a common vacuum level puts them.", "standard_errors": "Rough allowances for tied endings, a field in a slab or charge in r²SCAN's bands. They aren't statistical, and leave out the method's own error."}, "search": ["the learned potential PET-MAD, with D3's dispersion, relaxed 48 placings of 3 pairs of endings, and has a work of separation of 6.58 J/m² for this one", "BaAu₂O₄ ends, before relaxing and in one cell of its face, in O, AuO₂ at 0.7 Å, O at 1.3 Å, Ba₂Au₂ at 2.3 Å", "Lu ends, before relaxing and in one cell of its face, in Lu, Lu at 1.0 Å"], "other_endings": [], "bonding": "shortest distance across 2.04 Å (Lu–O, the film's atom first); contacts within 1.17 times their covalent radii and 0.7 Å of both atoms' shortest: Lu–O 23.5 per nm² at 2.04–2.61 Å, Lu–Au 9.1 per nm² at 2.71–3.10 Å", "structure": {"cell_A": [[6.426, 0.0, 0.0], [0.0, 20.568, 0.0], [0.0, 0.0, 44.8]], "symbols": "O O Au O O Ba Ba Au Au O O O O Au Au O O O O Ba Ba Au Au O O O O Au Au O O O O Ba Ba Au Au O O O O Au Au O O O O Ba Ba Au Au O O O O Au Au O O O O Ba Ba Au Au O O O O Au Au O O O O Ba Ba Au Au O O Au O O O O Au O O Ba Ba Au Au O O O O Au Au O O O O Ba Ba Au Au O O O O Au Au O O O O Ba Ba Au Au O O O O Au Au O O O O Ba Ba Au Au O O O O Au Au O O O O Ba Ba Au Au O O O O Au Au O O O O Ba Ba Au Au O O Au O O Lu Lu Lu Lu Lu Lu Lu Lu Lu Lu Lu Lu Lu Lu Lu Lu Lu Lu Lu Lu Lu Lu Lu Lu Lu Lu Lu Lu Lu Lu Lu Lu Lu Lu Lu Lu Lu Lu Lu Lu Lu Lu Lu Lu Lu Lu Lu Lu Lu Lu Lu Lu Lu Lu Lu Lu", "substrate_atoms": 168, "positions_from_the_learned_potential_A": [[5.11, 4.58, 7.27], [4.98, 7.46, 7.33], [6.4, 6.02, 7.42], [1.28, 4.58, 7.47], [1.47, 7.35, 7.67], [0.04, 2.8, 8.63], [3.25, 5.45, 8.62], [1.49, 8.95, 8.78], [4.61, 8.67, 8.8], [1.51, 0.54, 9.57], [4.76, 7.2, 10.16], [2.24, 3.08, 10.29], [5.59, 4.65, 10.4], [3.2, 1.33, 10.32], [0.09, 6.41, 10.57], [4.19, 9.87, 10.39], [0.97, 8.21, 10.64], [4.91, 2.13, 11.03], [1.82, 5.62, 11.13], [3.2, 7.76, 12.13], [6.4, 0.08, 11.95], [4.83, 3.86, 12.05], [1.64, 3.85, 12.04], [4.71, 5.62, 13.0], [1.49, 2.09, 13.0], [5.48, 8.19, 13.54], [2.27, 9.8, 13.54], [0.0, 6.43, 13.66], [3.21, 1.29, 13.66], [0.95, 4.66, 13.77], [4.16, 3.05, 13.77], [1.72, 7.23, 14.32], [4.93, 0.48, 14.32], [6.43, 2.57, 15.26], [3.21, 5.14, 15.26], [1.61, 9.0, 15.26], [4.82, 9.0, 15.26], [1.49, 0.48, 16.21], [4.71, 7.23, 16.21], [2.27, 3.05, 16.76], [5.48, 4.66, 16.76], [3.21, 1.29, 16.87], [0.0, 6.43, 16.87], [4.16, 9.8, 16.98], [0.95, 8.19, 16.98], [4.93, 2.09, 17.53], [1.72, 5.62, 17.53], [3.21, 7.71, 18.48], [0.0, 0.0, 18.48], [4.82, 3.86, 18.48], [1.61, 3.86, 18.48], [4.71, 5.62, 19.42], [1.49, 2.09, 19.42], [5.48, 8.19, 19.97], [2.27, 9.8, 19.97], [0.0, 6.43, 20.08], [3.21, 1.29, 20.08], [0.95, 4.66, 20.2], [4.16, 3.05, 20.2], [1.72, 7.23, 20.74], [4.93, 0.48, 20.74], [0.0, 2.69, 21.75], [3.19, 4.99, 21.75], [1.58, 9.02, 21.65], [4.8, 9.0, 21.67], [1.47, 0.53, 22.53], [4.62, 7.23, 22.63], [2.05, 2.91, 23.64], [5.46, 4.75, 23.25], [3.12, 1.26, 23.42], [6.35, 6.51, 23.31], [4.24, 9.83, 23.43], [0.81, 8.33, 23.41], [4.83, 2.01, 24.13], [1.72, 5.8, 23.86], [3.03, 7.89, 24.57], [0.05, 0.13, 24.54], [5.47, 4.04, 25.31], [2.08, 4.91, 25.61], [2.63, 4.06, 27.51], [2.34, 9.49, 26.92], [4.5, 1.69, 26.41], [6.26, 4.32, 28.5], [0.98, 0.73, 27.13], [5.11, 14.86, 7.27], [4.98, 17.75, 7.33], [6.4, 16.31, 7.42], [1.28, 14.87, 7.47], [1.47, 17.64, 7.67], [0.04, 13.08, 8.63], [3.25, 15.73, 8.62], [1.49, 19.24, 8.78], [4.61, 18.95, 8.8], [1.51, 10.83, 9.57], [4.76, 17.48, 10.16], [2.24, 13.37, 10.29], [5.59, 14.94, 10.4], [3.2, 11.61, 10.32], [0.09, 16.69, 10.57], [4.19, 20.15, 10.39], [0.97, 18.5, 10.64], [4.91, 12.41, 11.03], [1.82, 15.9, 11.13], [3.2, 18.04, 12.13], [6.4, 10.36, 11.95], [4.83, 14.14, 12.05], [1.64, 14.14, 12.04], [4.71, 15.91, 13.0], [1.49, 12.37, 13.0], [5.48, 18.48, 13.54], [2.27, 20.09, 13.54], [0.0, 16.71, 13.66], [3.21, 11.57, 13.66], [0.95, 14.95, 13.77], [4.16, 13.33, 13.77], [1.72, 17.52, 14.32], [4.93, 10.76, 14.32], [6.43, 12.85, 15.26], [3.21, 15.43, 15.26], [1.61, 19.28, 15.26], [4.82, 19.28, 15.26], [1.49, 10.76, 16.21], [4.71, 17.52, 16.21], [2.27, 13.33, 16.76], [5.48, 14.95, 16.76], [3.21, 11.57, 16.87], [0.0, 16.71, 16.87], [4.16, 20.09, 16.98], [0.95, 18.48, 16.98], [4.93, 12.37, 17.53], [1.72, 15.91, 17.53], [3.21, 18.0, 18.48], [0.0, 10.28, 18.48], [4.82, 14.14, 18.48], [1.61, 14.14, 18.48], [4.71, 15.91, 19.42], [1.49, 12.37, 19.42], [5.48, 18.48, 19.97], [2.27, 20.09, 19.97], [0.0, 16.71, 20.08], [3.21, 11.57, 20.08], [0.95, 14.95, 20.2], [4.16, 13.33, 20.2], [1.72, 17.52, 20.74], [4.93, 10.76, 20.74], [6.41, 12.93, 21.71], [3.15, 15.28, 21.65], [1.59, 19.3, 21.64], [4.78, 19.28, 21.65], [1.48, 10.81, 22.56], [4.61, 17.5, 22.57], [2.11, 13.25, 23.39], [5.42, 15.0, 23.24], [3.15, 11.58, 23.38], [6.34, 16.76, 23.22], [4.16, 20.05, 23.42], [0.84, 18.53, 23.36], [4.8, 12.38, 24.17], [1.67, 16.0, 23.82], [3.04, 18.01, 24.55], [6.42, 10.53, 24.61], [4.8, 15.2, 25.12], [1.67, 14.69, 25.32], [1.62, 13.58, 27.1], [2.8, 18.5, 27.26], [4.4, 12.62, 26.37], [4.45, 15.74, 27.13], [6.2, 10.33, 27.61], [4.34, 13.24, 37.53], [1.13, 13.24, 36.51], [5.26, 11.77, 34.65], [2.04, 11.77, 33.62], [4.33, 13.26, 31.7], [1.14, 13.19, 30.78], [5.24, 11.77, 28.93], [1.91, 11.54, 27.55], [6.18, 10.31, 37.53], [2.97, 10.31, 36.51], [0.67, 8.83, 34.65], [3.88, 8.84, 33.62], [6.17, 10.23, 31.68], [2.94, 10.33, 30.73], [0.92, 8.74, 28.47], [4.21, 9.12, 27.75], [1.59, 7.37, 37.53], [4.8, 7.37, 36.51], [2.51, 5.9, 34.65], [5.72, 5.9, 33.62], [1.59, 7.36, 31.61], [4.78, 7.36, 30.48], [2.48, 5.92, 28.55], [5.76, 5.94, 27.26], [5.26, 1.49, 37.53], [2.05, 1.49, 36.51], [6.18, 0.02, 34.65], [2.96, 0.02, 33.62], [5.21, 1.55, 31.65], [2.02, 1.51, 30.8], [5.99, 0.16, 28.66], [2.81, 20.55, 27.82], [3.42, 4.43, 37.53], [0.21, 4.43, 36.51], [4.34, 2.96, 34.65], [1.13, 2.96, 33.62], [3.39, 4.5, 31.7], [0.22, 4.44, 30.61], [4.26, 3.22, 28.68], [0.88, 2.86, 27.29], [0.67, 19.12, 37.53], [3.88, 19.12, 36.51], [1.59, 17.65, 34.65], [4.8, 17.65, 33.62], [0.64, 19.13, 31.57], [3.85, 19.18, 30.84], [1.42, 17.66, 28.69], [4.58, 17.63, 28.05], [2.51, 16.18, 37.53], [5.72, 16.18, 36.51], [3.42, 14.71, 34.65], [0.21, 14.71, 33.62], [2.55, 16.2, 31.49], [5.78, 16.06, 30.72], [3.15, 14.53, 28.37], [6.31, 14.67, 27.61]], "relaxed_positions_A": [[5.11, 4.58, 7.27], [4.98, 7.46, 7.33], [6.4, 6.02, 7.42], [1.28, 4.58, 7.47], [1.47, 7.35, 7.67], [0.04, 2.8, 8.63], [3.25, 5.45, 8.62], [1.49, 8.95, 8.78], [4.61, 8.67, 8.8], [1.51, 0.54, 9.57], [4.76, 7.2, 10.16], [2.24, 3.08, 10.29], [5.59, 4.65, 10.4], [3.2, 1.33, 10.32], [0.09, 6.41, 10.57], [4.19, 9.87, 10.39], [0.97, 8.21, 10.64], [4.91, 2.13, 11.03], [1.82, 5.62, 11.13], [3.2, 7.76, 12.13], [6.4, 0.08, 11.95], [4.83, 3.86, 12.05], [1.64, 3.85, 12.04], [4.71, 5.62, 13.0], [1.49, 2.09, 13.0], [5.48, 8.19, 13.54], [2.27, 9.8, 13.54], [0.0, 6.43, 13.66], [3.21, 1.29, 13.66], [0.95, 4.66, 13.77], [4.16, 3.05, 13.77], [1.72, 7.23, 14.32], [4.93, 0.48, 14.32], [6.43, 2.57, 15.26], [3.21, 5.14, 15.26], [1.61, 9.0, 15.26], [4.82, 9.0, 15.26], [1.49, 0.48, 16.21], [4.71, 7.23, 16.21], [2.27, 3.05, 16.76], [5.48, 4.66, 16.76], [3.21, 1.29, 16.87], [0.0, 6.43, 16.87], [4.16, 9.8, 16.98], [0.95, 8.19, 16.98], [4.93, 2.09, 17.53], [1.72, 5.62, 17.53], [3.21, 7.71, 18.48], [0.0, 0.0, 18.48], [4.82, 3.86, 18.48], [1.61, 3.86, 18.48], [4.71, 5.62, 19.42], [1.49, 2.09, 19.42], [5.48, 8.19, 19.97], [2.27, 9.8, 19.97], [0.0, 6.43, 20.08], [3.21, 1.29, 20.08], [0.95, 4.66, 20.2], [4.16, 3.05, 20.2], [1.72, 7.23, 20.74], [4.93, 0.48, 20.74], [-0.03, 2.71, 21.73], [3.17, 4.98, 21.84], [1.55, 9.02, 21.63], [4.79, 8.98, 21.65], [1.33, 0.51, 22.52], [4.66, 7.2, 22.61], [2.14, 2.97, 23.3], [5.47, 4.73, 23.44], [3.07, 1.26, 23.2], [6.38, 6.47, 23.38], [4.12, 9.78, 23.37], [0.82, 8.29, 23.37], [4.78, 2.02, 23.88], [1.71, 5.76, 24.07], [3.01, 7.79, 24.55], [-0.15, 0.16, 24.58], [5.77, 3.82, 25.4], [2.89, 4.85, 25.92], [2.57, 3.49, 29.35], [2.53, 9.55, 26.85], [3.66, 2.03, 25.92], [7.04, 4.81, 28.27], [0.99, 0.87, 27.32], [5.11, 14.86, 7.27], [4.98, 17.75, 7.33], [6.4, 16.31, 7.42], [1.28, 14.87, 7.47], [1.47, 17.64, 7.67], [0.04, 13.08, 8.63], [3.25, 15.73, 8.62], [1.49, 19.24, 8.78], [4.61, 18.95, 8.8], [1.51, 10.83, 9.57], [4.76, 17.48, 10.16], [2.24, 13.37, 10.29], [5.59, 14.94, 10.4], [3.2, 11.61, 10.32], [0.09, 16.69, 10.57], [4.19, 20.15, 10.39], [0.97, 18.5, 10.64], [4.91, 12.41, 11.03], [1.82, 15.9, 11.13], [3.2, 18.04, 12.13], [6.4, 10.36, 11.95], [4.83, 14.14, 12.05], [1.64, 14.14, 12.04], [4.71, 15.91, 13.0], [1.49, 12.37, 13.0], [5.48, 18.48, 13.54], [2.27, 20.09, 13.54], [0.0, 16.71, 13.66], [3.21, 11.57, 13.66], [0.95, 14.95, 13.77], [4.16, 13.33, 13.77], [1.72, 17.52, 14.32], [4.93, 10.76, 14.32], [6.43, 12.85, 15.26], [3.21, 15.43, 15.26], [1.61, 19.28, 15.26], [4.82, 19.28, 15.26], [1.49, 10.76, 16.21], [4.71, 17.52, 16.21], [2.27, 13.33, 16.76], [5.48, 14.95, 16.76], [3.21, 11.57, 16.87], [0.0, 16.71, 16.87], [4.16, 20.09, 16.98], [0.95, 18.48, 16.98], [4.93, 12.37, 17.53], [1.72, 15.91, 17.53], [3.21, 18.0, 18.48], [0.0, 10.28, 18.48], [4.82, 14.14, 18.48], [1.61, 14.14, 18.48], [4.71, 15.91, 19.42], [1.49, 12.37, 19.42], [5.48, 18.48, 19.97], [2.27, 20.09, 19.97], [0.0, 16.71, 20.08], [3.21, 11.57, 20.08], [0.95, 14.95, 20.2], [4.16, 13.33, 20.2], [1.72, 17.52, 20.74], [4.93, 10.76, 20.74], [6.34, 13.05, 21.81], [3.13, 15.3, 21.72], [1.5, 19.3, 21.61], [4.74, 19.26, 21.63], [1.41, 10.81, 22.52], [4.54, 17.48, 22.51], [2.17, 13.25, 23.3], [5.22, 15.05, 23.48], [3.13, 11.54, 23.28], [6.23, 16.73, 23.3], [4.04, 20.03, 23.35], [0.69, 18.56, 23.31], [4.8, 12.3, 24.02], [1.49, 15.89, 23.96], [2.85, 17.93, 24.38], [6.33, 10.4, 24.52], [4.6, 15.47, 25.57], [1.93, 14.0, 25.38], [0.95, 13.0, 28.38], [2.74, 18.48, 27.07], [4.45, 12.73, 26.17], [6.22, 16.51, 28.28], [6.39, 10.38, 27.44], [4.49, 13.26, 37.46], [1.28, 13.26, 36.43], [5.41, 11.79, 34.57], [2.19, 11.79, 33.55], [4.5, 13.29, 31.57], [1.29, 13.2, 30.49], [5.45, 11.9, 28.65], [2.0, 11.62, 27.18], [6.32, 10.33, 37.46], [3.11, 10.33, 36.43], [0.82, 8.86, 34.57], [4.03, 8.86, 33.55], [6.35, 10.28, 31.55], [3.2, 10.35, 30.64], [1.14, 8.9, 28.37], [4.41, 9.24, 27.59], [1.74, 7.39, 37.46], [4.95, 7.39, 36.43], [2.65, 5.92, 34.57], [5.86, 5.92, 33.55], [1.74, 7.37, 31.54], [4.89, 7.38, 30.39], [2.55, 5.85, 28.51], [5.82, 5.95, 27.08], [5.41, 1.51, 37.46], [2.19, 1.51, 36.43], [6.32, 0.04, 34.57], [3.11, 0.04, 33.55], [5.45, 1.58, 31.57], [2.23, 1.57, 30.44], [6.05, 0.21, 28.69], [2.85, 20.53, 27.45], [3.57, 4.45, 37.46], [0.36, 4.45, 36.43], [4.49, 2.98, 34.57], [1.27, 2.98, 33.55], [3.51, 4.42, 31.37], [0.36, 4.43, 30.37], [4.42, 3.19, 28.27], [1.24, 2.99, 27.24], [0.82, 19.14, 37.46], [4.03, 19.14, 36.43], [1.74, 17.67, 34.57], [4.94, 17.67, 33.55], [0.75, 19.17, 31.51], [3.92, 19.17, 30.61], [1.53, 17.64, 28.57], [4.64, 17.6, 27.47], [2.65, 16.2, 37.46], [5.87, 16.2, 36.43], [3.57, 14.73, 34.57], [0.35, 14.73, 33.55], [2.59, 16.19, 31.42], [5.76, 16.15, 30.41], [3.32, 14.52, 28.1], [6.57, 14.66, 27.3]], "largest_force_eV_per_A": 0.082}, "notes_on_the_results": {"known_limit": "An outer plane is only partly filled on BaAu₂O₄(100) (which keeps O of a plane of O₂). Such a face's bare levels may be far from a real surface's, and so may the line-up where the crystals hardly bond. The crystals have begun to react or mix, which the values include, where atoms have lost at least half of their shortest bonds to their own crystal and are bonded to the other: 4 Au of BaAu₂O₄ (from O to Lu) and 8 O of BaAu₂O₄ (from Au to Lu). Against measurements of liquid metals on crystals with a gap, this method's works of separation did worse than predicting no change. They are those of ideal, clean faces, and can be many times the measured ones, above all on diamond, SiC and nitrides. Where our DFT code holds a lanthanide's 4f shell in the core, it uses pslibrary's PAW files with an added f projector. That projector was set by agreement with VASP, so a repeat in VASP isn't wholly independent. Our DFT code often warns that a k-mesh, which is shifted off Γ, lacks the crystal's symmetry. For 107 bulk crystals with that warning, the HSE06 gaps were within 0.1 eV of VASP's. Its effect on the slabs is untested.", "warnings": ["The slab of BaAu₂O₄ carries a field, by which its levels are put 0.50 eV lower at the interface than in its middle. The values are less sure for that.", "Alone, the slab of BaAu₂O₄ has states deep in its gap, as a face that isn't fully reconstructed does. Its bare levels, the dipole and the work may therefore be far from a real surface's.", "The interface has rearranged, moving an atom of O in BaAu₂O₄ by 4.1 Å. The work includes that, and another search could end elsewhere.", "Relaxation hadn't settled in the joined cell (0.08 eV/Å)."]}, "run_times": ["structure search with the learned potential PET-MAD and D3 (224 atoms): 764 s on 16 vCPUs (AMD EPYC).", "r²SCAN+rVV10 potentials and edges of a bulk crystal in our DFT code (14 atoms): 7 s on 16 vCPUs (AMD EPYC).", "HSE06 band edges of a bulk crystal in our DFT code (14 atoms): 18 s on 16 vCPUs (Intel Xeon).", "r²SCAN+rVV10 relaxation of a slab in our DFT code, 3 runs (224 atoms): 4,659 to 11,103 s each on 60 vCPUs (AMD EPYC, Intel Xeon).", "r²SCAN+rVV10 single point of a slab in our DFT code (224 atoms): 3,566 s on 60 vCPUs (AMD EPYC).", "r²SCAN+rVV10 relaxation of a slab in our DFT code (168 atoms): 1,244 s on 16 vCPUs (Intel Xeon).", "r²SCAN+rVV10 single point of a slab in our DFT code (168 atoms): 280 s on 16 vCPUs (AMD EPYC).", "r²SCAN+rVV10 relaxation of a slab in our DFT code (56 atoms): 458 s on 16 vCPUs (AMD EPYC).", "r²SCAN+rVV10 single point of a slab in our DFT code (56 atoms): 156 s on 16 vCPUs (AMD EPYC)."]}